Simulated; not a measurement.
{"formula": "RaFe2S3", "space_group": "Amm2", "property": "magnetic ground state among collinear orders", "method": {"name": "r²SCAN", "program": "dft", "known_error": "On insulators without a U in our tests, it told rightly whether a magnet has a net moment or is an antiferromagnet in 124 of 135, missed measured ordered moments by 0.4 μB on average, and gave an order to 9 of 22 that really have none."}, "notes": ["The moments are spins alone, and a site's is that within a sphere whose radius is about 0.4 of its atom's shortest bond.", "A label such as S1 counts that element's sites, in the structure's order.", "The values with spin–orbit coupling rest on a further run, with no atom moved and the spins started along c. All the others leave it out.", "Nearly all the compounds of Ra from which the hull is built are copies of like elements' compounds, so a missing competing phase is likelier than usual."], "caution": "Some of these results are doubtful; see the notes after them.", "values": {"magnetic_order": "antiferromagnetic", "kind_of_order_is_decided_in_this_method": true, "net_moment_μB_per_formula_unit": 0.0, "site_moments_μB": {"Fe": [3.12, -3.12], "S1": [0.19, -0.19], "S3": [0.16, -0.16]}, "with_spin_orbit": {"sizes_of_spin_moments_μB": {"Fe": 3.11, "S": {"from": 0.0, "to": 0.19}}}, "without_it_on_the_same_k_points": {"sizes_of_spin_moments_μB": {"Fe": 3.12, "S": {"from": 0.0, "to": 0.19}}}, "list_of_orders": [{"order": "the ground state's order (spins opposed in none of the Fe–Fe pairs at 2.54 Å, half at 2.72 Å and half at 6.14 Å)", "energy_meV_per_magnetic_atom": -150}, {"order": "spins opposed in none of the Fe–Fe pairs at 2.54 Å, half at 2.72 Å and all at 6.14 Å", "energy_meV_per_magnetic_atom": -147}, {"order": "spins opposed in none of the Fe–Fe pairs at 2.54 Å, half at 2.72 Å and none at 6.14 Å", "energy_meV_per_magnetic_atom": -144}, {"order": "spins opposed in all of the Fe–Fe pairs at 2.54 Å, none at 2.72 Å and all at 6.14 Å", "energy_meV_per_magnetic_atom": -57}, {"order": "parallel spins", "energy_meV_per_magnetic_atom": 0}]}, "structure": {"cell": {"a": 5.309, "b": 8.936, "c": 11.779}, "sites": [["Ra", "2a", 0, 0, 0], ["Ra", "2b", 0.5, 0, 0.3772], ["Fe", "8f", 0.2393, 0.1449, 0.6871], ["S", "2a", 0, 0, 0.5567], ["S", "2b", 0.5, 0, 0.7998], ["S", "4d", 0, 0.2142, 0.3058], ["S", "4e", 0.5, 0.2145, 0.0758]], "relaxed_in": "r²SCAN", "starting_structure": "a guess, made by putting other elements into another crystal's structure, with its cell estimated from like compounds, by learned potentials and a fit to DFT's volumes"}, "ground_state": {"method": "r²SCAN", "program": "dft", "energy_above_hull_meV_per_atom": 0}, "notes_on_the_results": {"notes": ["By their coarse meshes of k-points, the list's energies can be several meV off.", "The crystal's relaxation began in space group Cmcm with 12 atoms in the primitive cell, and didn't keep that symmetry.", "Spins are parallel out to 2.59 Å, and opposed in all of the Fe–Fe pairs at 2.77 Å and in none at 3.63 Å.", "This is the lowest state found from 20 collinear starts. The list's distances and energies, per Fe, are from rougher runs with fewer k-points, on the structure to which parallel spins first relaxed. With the two compared states relaxed and with the full k-points, this state lies 181 meV per Fe below parallel spins. The list leaves out further states, from −56 up. In the list, the state at 0 is a metal.", "Parallel spins gain 16.2 meV per Fe by a distortion that changes the crystal's symmetry, to which an opposed order led, and the comparison allows for that.", "Without a U, the gap in r²SCAN of a compound with moments on an open d shell can be several times too narrow."]}}